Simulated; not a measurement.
{"title": "Ordered monolayers of R–PO(OH)₂ (R = 1H,1H,2H,2H-perfluorohexyl) on bare Rh(111)", "method": "Plane-wave PAW DFT in VASP 6.6.1, at 0 K with no vibrations. rev-vdW-DF2 relaxed the structures, and r²SCAN+rVV10, optB88-vdW and BEEF-vdW are single points on those. The three vdW-DFs use VASP's recommended PAW datasets at 500 eV, and r²SCAN+rVV10 harder ones at 600 eV. The single points have real-space projectors, a dipole correction and on a metal a finer mesh of k-points than the relaxations. Smearing is Gaussian, of 0.15 eV on a metal and otherwise 0.03, and energies are extrapolated to none. At each density, rigid molecules with extended chains were packed from random starts, the learned potential PET-MAD-S with D3 relaxed and varied the best of those, and DFT relaxed the lowest few. The free molecule is the lowest of up to four conformers, with its chain extended. A second search on the potential began from the lowest arrangements of the heads and their protons that it had found with ethyl tails.", "known_errors": "This kind of calculation missed our marks against measured monolayers, each of which was compared at its measured density, or else at the one with the lowest energy per molecule. For 33 layers the change of work function was off by 0.5 to 0.6 eV (69 to 87%, by the functional), mostly too negative, which is about as poor as guessing one value. Only 8 of those were measured from a clean face, and there rev-vdW-DF2 was off by 0.4 eV (56%). The tilts of 22 were off by 23° (109%), mostly too large. The thicknesses of 13 were off by 18%, and the densities of 18 by 19%, both mostly too small. The energies are unchecked. A second, harder search of 55 random layers found a packing over 0.1 eV lower for 3 of them, by up to 0.3 eV (16%). It moved their changes of work function, which depend strongly on the packing, by about 0.14 eV (12%) on average, and by up to 1.6 eV. Finer k-points moved 16 layers' energies by at most 0.02 eV (0.3% on average). The layer is a perfect crystal with at most three molecules in its cell, on a flat face. So small a cell can space the heads unevenly, which overstates a layer's crowding. A real layer has disordered chains, domains and pinholes, and may rebuild the face, as thiolates do on Cu, Ag and Au by binding adatoms. The search started from the stated form of the head, with acidic protons free to move, so another form may be lower. No barrier to forming the layer, or to its falling apart, was calculated. The energies leave out the entropy that a gas loses on binding, and any solvent, so they don't by themselves say which density forms. ", "face": {"name": "bare Rh(111)", "made": "The slab was cut from the bulk crystal, with 4 atomic layers. The lowest 2 are held at the bulk's places. It keeps the lattice constants of r²SCAN+rVV10, and was relaxed again in each layer's own cell.", "caveat": "In r²SCAN+rVV10 this slab is slightly lower with weak magnetic moments, which are probably an artefact of the functional."}, "molecule": {"formula": "C₆H₆F₉O₃P", "smiles": "OP(=O)(O)CCC(F)(F)C(F)(F)C(F)(F)C(F)(F)F", "R": "1H,1H,2H,2H-perfluorohexyl"}, "equation": "R–PO(OH)₂ → RPO₃H* + ½ H₂", "notation": "* marks what is on the face, and a negative energy is downhill from the clean face and the gas. A tilt is from the face's normal, and the thickness runs from the clean face's highest atom to each molecule's highest, both other than H, and is averaged over the cell's molecules. The change of work function is that of the vacuum level over the face, against that under the slab.", "layers": [{"molecules_per_nm²": 3.22, "area_per_molecule_Å²": 31.1, "molecules_in_the_cell": 2, "k_points": "5×6", "energy_per_area_in_rev-vdW-DF2_eV_per_nm²": -5.7, "work_function_of_the_clean_slab_eV": {"rev-vdW-DF2": 5.46, "r²SCAN+rVV10": 5.25, "optB88-vdW": 5.47, "BEEF-vdW": 5.37}, "tilt_of_each_tail_degrees": [41, 49], "thickness_Å": 10.1, "gauche_bonds_within_the_cell's_tails": 0, "each_molecule's_bonds_to_the_face_Å": ["O–Rh 2.09, O–Rh 2.24, O–Rh 2.39", "O–Rh 2.11, O–Rh 2.19"], "packings_relaxed_with_the_potential": 236, "DFT's_other_packings_above_it_eV_per_molecule": [0.07, 0.1, 0.13]}, {"molecules_per_nm²": 2.68, "area_per_molecule_Å²": 37.3, "molecules_in_the_cell": 1, "k_points": "6×8", "energy_per_area_in_rev-vdW-DF2_eV_per_nm²": -4.5, "work_function_of_the_clean_slab_eV": {"rev-vdW-DF2": 5.46, "r²SCAN+rVV10": 5.24, "optB88-vdW": 5.46, "BEEF-vdW": 5.36}, "tilt_of_each_tail_degrees": [55], "thickness_Å": 9.1, "gauche_bonds_within_the_cell's_tails": 0, "each_molecule's_bonds_to_the_face_Å": ["O–Rh 2.11, O–Rh 2.17"], "packings_relaxed_with_the_potential": 233, "DFT's_other_packings_above_it_eV_per_molecule": [0.02, 0.05]}, {"molecules_per_nm²": 2.3, "area_per_molecule_Å²": 43.5, "molecules_in_the_cell": 1, "k_points": "7×7", "energy_per_area_in_rev-vdW-DF2_eV_per_nm²": -3.4, "work_function_of_the_clean_slab_eV": {"rev-vdW-DF2": 5.46, "r²SCAN+rVV10": 5.25, "optB88-vdW": 5.46, "BEEF-vdW": 5.36}, "tilt_of_each_tail_degrees": [54], "thickness_Å": 8.5, "gauche_bonds_within_the_cell's_tails": 0, "each_molecule's_bonds_to_the_face_Å": ["O–Rh 2.10, O–Rh 2.10"], "packings_relaxed_with_the_potential": 229, "DFT's_other_packings_above_it_eV_per_molecule": [0.06, 0.12]}], "between_the_densities": {"molecules_per_nm²_with_the_lowest_energy_per_molecule": {"rev-vdW-DF2": 3.22, "r²SCAN+rVV10": 3.22, "optB88-vdW": 3.22, "BEEF-vdW": 2.68}, "one_density_is_within_0.05_eV_of_the_lowest_in_every_method": true, "energy_of_each_added_molecule_eV": {"from 2.68 to 3.22 per nm²": {"rev-vdW-DF2": -2.3, "r²SCAN+rVV10": -3.0, "optB88-vdW": -2.7, "BEEF-vdW": -1.2}}, "note": "An added molecule's energy is a small difference between two layers, which magnifies their errors several times."}, "structure_of_one_layer": {"molecules_per_nm²": 3.22, "cell_Å": [[0.0, -9.279, 0.0], [6.696, -2.32, 0.0], [0.0, 0.0, 36.0]], "atoms_Å": ["Rh 1.34 -0.77 1.00 held", "Rh 2.68 -1.55 3.19 held", "Rh 4.01 -2.32 5.38", "Rh 5.37 -3.10 7.50", "Rh 5.36 -3.09 1.00 held", "Rh 0.00 -1.55 3.19 held", "Rh 1.35 -2.33 5.36", "Rh 2.68 -3.09 7.59", "Rh 0.00 -7.73 1.00 held", "Rh 1.34 -8.51 3.19 held", "Rh 2.69 -9.28 5.35", "Rh 3.99 -10.06 7.55", "Rh 4.02 -10.05 1.00 held", "Rh 5.36 -10.83 3.19 held", "Rh 0.00 0.01 5.35", "Rh 1.32 -0.77 7.51", "Rh 1.34 -5.41 1.00 held", "Rh 2.68 -6.19 3.19 held", "Rh 4.02 -6.96 5.35", "Rh 5.34 -7.69 7.59", "Rh 5.36 -7.73 1.00 held", "Rh 0.00 -6.19 3.19 held", "Rh 1.34 -6.96 5.36", "Rh 2.67 -7.73 7.48", "Rh 2.68 -7.73 1.00 held", "Rh 4.02 -8.51 3.19 held", "Rh 5.35 -9.27 5.38", "Rh 0.01 -7.75 7.55", "Rh 0.00 -3.09 1.00 held", "Rh 1.34 -3.87 3.19 held", "Rh 2.67 -4.64 5.36", "Rh 4.04 -5.40 7.49", "Rh 4.02 -5.41 1.00 held", "Rh 5.36 -6.19 3.19 held", "Rh -0.00 -4.65 5.39", "Rh 1.35 -5.41 7.56", "Rh 2.68 -3.09 1.00 held", "Rh 4.02 -3.87 3.19 held", "Rh 5.36 -4.63 5.33", "Rh -0.01 -3.07 7.50", "O 4.06 -10.06 9.64", "P 5.12 -9.15 10.25", "O 5.09 -7.67 9.82", "O 6.58 -9.77 9.92", "C 4.94 -9.31 12.03", "C 3.53 -8.90 12.47", "C 3.34 -9.18 13.95", "F 3.37 -10.55 14.16", "F 4.36 -8.64 14.69", "C 1.98 -8.65 14.51", "F 1.83 -7.35 14.10", "F 0.99 -9.38 13.91", "C 1.80 -8.69 16.06", "F 1.86 -9.99 16.46", "F 2.80 -8.00 16.66", "C 0.45 -8.08 16.58", "F 0.32 -8.38 17.89", "F 0.46 -6.74 16.45", "F -0.62 -8.57 15.91", "H 7.32 -9.05 9.98", "H 5.13 -10.37 12.27", "H 5.71 -8.71 12.54", "H 3.37 -7.82 12.30", "H 2.76 -9.45 11.91", "O 1.58 -5.60 9.73", "P 2.57 -4.60 10.36", "O 2.62 -3.24 9.69", "O 4.04 -5.23 10.40", "C 2.11 -4.34 12.08", "C 0.75 -3.63 12.25", "C 0.34 -3.70 13.71", "F 0.24 -5.03 14.09", "F 1.31 -3.13 14.49", "C -1.02 -3.04 14.08", "F -1.06 -1.77 13.58", "F -2.02 -3.76 13.45", "C -1.33 -2.98 15.62", "F -1.28 -4.24 16.14", "F -0.39 -2.21 16.23", "C -2.72 -2.37 16.01", "F -2.87 -2.47 17.35", "F -2.78 -1.07 15.66", "F -3.73 -3.03 15.41", "H 4.22 -6.20 10.22", "H 2.10 -5.32 12.57", "H 2.91 -3.75 12.56", "H 0.81 -2.58 11.93", "H -0.04 -4.12 11.64"]}, "run_times": ["rev-vdW-DF2 relaxation of a molecule in VASP, with the learned potential PET-MAD-S choosing the steps, 4 runs (25 atoms): 534 to 1,368 s each on 32 vCPUs (AMD EPYC, Intel Xeon).", "single points of a molecule in VASP, in rev-vdW-DF2, optB88-vdW, BEEF-vdW (25 atoms): 725 s on 32 vCPUs (AMD EPYC).", "single points of a molecule in VASP, in r²SCAN+rVV10 (25 atoms): 370 s on 32 vCPUs (AMD EPYC).", "rev-vdW-DF2 relaxation of a molecule in VASP, with the learned potential PET-MAD-S choosing the steps (2 atoms): 160 s on 8 vCPUs (AMD EPYC).", "single points of a molecule in VASP, in rev-vdW-DF2, optB88-vdW, BEEF-vdW (2 atoms): 206 s on 8 vCPUs (AMD EPYC).", "single points of a molecule in VASP, in r²SCAN+rVV10 (2 atoms): 183 s on 8 vCPUs (AMD EPYC).", "search over packings with the learned potential PET-MAD-S and D3, 6 runs (64 to 88 atoms): 291 to 546 s each on 32 vCPUs (AMD EPYC, Intel Xeon).", "rev-vdW-DF2 relaxation in VASP, with the learned potential PET-MAD-S choosing the steps, 7 runs (52 to 88 atoms): 2,602 to 6,353 s each on 32 vCPUs (AMD EPYC, Intel Xeon).", "rev-vdW-DF2 relaxation in VASP, with the learned potential PET-MAD-S choosing the steps, 10 runs (24 to 48 atoms): 1,230 to 3,596 s each on 16 vCPUs (AMD EPYC, Intel Xeon).", "single points in VASP, in rev-vdW-DF2, optB88-vdW, BEEF-vdW, 3 runs (52 to 88 atoms): 4,542 to 10,048 s each on 32 vCPUs (AMD EPYC).", "single points in VASP, in rev-vdW-DF2, optB88-vdW, BEEF-vdW, 5 runs (24 to 48 atoms): 5,047 to 7,326 s each on 16 vCPUs (AMD EPYC, Intel Xeon).", "single points in VASP, in r²SCAN+rVV10, 6 runs (24 to 88 atoms): 4,677 to 15,906 s each on 32 vCPUs (AMD EPYC, Intel Xeon).", "single points in VASP, in rev-vdW-DF2, with spin, 2 runs (52 to 88 atoms): 1,280 to 3,651 s each on 32 vCPUs (AMD EPYC).", "search over packings with the learned potential PET-MAD-S and D3, 12 runs (36 to 52 atoms): 180 to 579 s each on 16 vCPUs (AMD EPYC, Intel Xeon).", "single points in VASP, in rev-vdW-DF2, with spin (48 atoms): 1,764 s on 16 vCPUs (AMD EPYC)."]}